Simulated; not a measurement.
{"property": "binding of a point defect to a dislocation", "host": "Rh", "host_structure": "fcc", "dislocation": "1/2⟨110⟩ edge dislocation", "burgers_vector": "1/2⟨110⟩, 2.67 Å long", "line": "⟨112⟩", "glide_plane": "{111}", "defect": "interstitial H", "series": ["Interstitials at the 1/2⟨110⟩ edge dislocation in Rh, by defect", "Interstitial H at the dislocations of Rh, by dislocation", "Interstitial H at the 1/2⟨110⟩ edge dislocation in fcc elements, by host"], "definition": "The defect's energy in the perfect crystal less that at its best place found at the core, each over the same cell without it, so that a positive value means attraction. The defect is defined by the atoms added and removed, and may take any shape.", "cell": "A periodic cell of 744 atoms, 9.3 Å long along the line, has two straight dislocations of opposite sign. Each lies 24 Å from the nearest other, and the cell was strained to cancel its mean normal stresses across the line, which leaves shear stresses of up to 1.4 GPa. Like dislocations repeat every 42 Å on a glide plane, which makes a split or spread core narrower than a lone one. One dislocation takes the defect.", "method": "Plane-wave PAW DFT in our DFT code, at 0 K, with no vibrations or spin–orbit coupling. Every run has a cutoff of 330 eV (the middle of its fade, and below the program's default for many elements), with our DFT code's larger frozen core for Rh, and Gaussian smearing of 0.25 eV. PBEsol relaxed the structures, at its own lattice. The values in r²SCAN and RPBE are single points on those, scaled to each one's own volume. Each supercell's energy follows our DFT code's search for lower electronic states, magnetic ones included. The reference is a perfect supercell of 288 atoms with the same length along the line. Forces are under 0.02 eV/Å, with the atoms over 11 Å across the line from the defect held, on a 1×1×2 k-mesh that is shifted by a quarter step. Half-shifted meshes of 2×2×7 and 3×3×7 in the two cells, run from the same moments with no new search, change PBEsol's binding by +0.03 eV, which is added to each method's value. They also decide between places within 0.08 eV.", "search": "At the core the learned potential PET-MAD made 72 relaxations, from unlike hollows and other places and from random leaps. DFT relaxed 4 structures: the lowest of those. The perfect crystal was searched likewise, with 2 in DFT.", "known_errors": "This kind of calculation narrowly missed its check against measurements. r²SCAN gave 9 of 13 bindings within a factor of 1.5 (median error 18%), while H in Al, N in Fe, O in Ta and Ag in Al were 36 to 70% too weak. Differences between like cases had 13 of 16 signs right, but a median error of 53%, where 50% was allowed. That covers only the hosts Al, Fe, Ni, Cu, Ag, Ta and W. In a test with embedded-atom potentials, this cell bound a vacancy 16% more strongly in Al and 26% more strongly in Cu than a cell over twice as wide. In 5 DFT repeats, a line at least half as long again changed the binding by 0.015 eV (3%) on average. In 11 random cases, a search twice as wide and from another seed changed none by over 0.03 eV (3%). On nine bindings in Al, Cu, Mo and W, eight of them in smaller cells, r²SCAN in VASP differed by 0.012 eV (2%) on average, and by at most 0.035 eV (9%). On 27 in Al, Nb and Ta it differed by 0.029 eV (4%) on average, and most for Fe, whose moments differed too: by 0.12 eV (14%) in Ta, and by 0.23 eV in Nb, where our DFT code found no binding. In 58 tests of r²SCAN, PBEsol and RPBE on small cells, these settings gave forces within 0.5% of those at 600 eV with the default cores.", "binding_energy_eV": {"PBEsol": 0.24, "r²SCAN": 0.25, "RPBE": 0.21}, "agreement": "All find attraction. They span 0.04 eV, or 17% of their mean size.", "by_place": {"about": "PBEsol's binding at each unlike place that it relaxed, on the relaxations' mesh, plus the finer meshes' change of the best place's binding. So the other rows can be 0.1 eV off.", "columns": ["x from the core's middle (Å)", "y", "the clean site's volume (% over the crystal's)", "nearest atoms", "binding (eV)"], "rows": [[4.4, 2.1, 5.6, "6 Rh at 1.87–2.26 Å", 0.24], [3.0, 4.4, 4.2, "6 Rh at 1.89–2.03 Å", 0.19], [-4.1, 0.8, 2.4, "4 Rh at 1.80–1.96 Å", 0.16], [-2.7, 0.7, 2.2, "4 Rh at 1.81–1.97 Å", 0.13]]}, "structures_in_PBEsol": {"about": "Of the main states. Atoms are given in Å from the guest, with z along the line, and at the core y normal to {111}. The crystal's nearest neighbours are 2.67 Å apart. An interstitial's clean site is the six nearest atoms of the clean cell. A Löwdin charge depends on its basis, and suits only a comparison of the two places.", "clean_core": {"atoms_unlike_the_crystal's_by_common_neighbour_analysis_in_4.63_ang_of_line": {"hcp": 10, "other": 8}}, "at_the_core": {"ang_from_the_core's_middle": 4.9, "side": "away from the extra half-plane (stretched)", "clean_site's_Voronoi_volume_percent_over_the_crystal's": 5.6, "nearest_atoms": "6 Rh at 1.87–2.26 Å", "host_atoms_that_moved_over_0.3_bonds": 0, "Lowdin_charge_e": -0.12, "moment_added_to_the_cell_muB": 0.0, "atoms": ["H 0.00 0.00 0.00", "Rh 0.16 -0.84 -1.66", "Rh -1.46 -0.87 0.83", "Rh 0.05 1.32 1.40", "Rh 1.64 -0.80 0.62", "Rh -1.39 1.28 -0.93", "Rh 1.49 1.38 -0.98", "Rh 0.10 -0.83 3.05", "Rh 0.81 -3.07 -0.36", "Rh -2.86 -0.85 -1.49", "Rh -2.84 1.28 1.44", "Rh -0.03 3.47 -0.22", "Rh 2.87 1.44 1.33", "Rh 0.06 1.31 -3.27", "Rh 3.02 -0.71 -1.75", "Rh -1.72 -3.09 -0.46", "Rh -0.45 -3.09 1.90"]}, "in_the_perfect_crystal": {"nearest_atoms": "6 Rh at 1.93 Å", "host_atoms_that_moved_over_0.3_bonds": 0, "Lowdin_charge_e": -0.11, "moment_added_to_the_cell_muB": 0.0, "atoms": ["H 0.00 0.00 0.00", "Rh 0.00 -1.11 -1.57", "Rh -1.36 -1.11 0.79", "Rh -1.36 1.12 -0.79", "Rh 1.37 -1.11 0.79", "Rh 0.00 1.12 1.57", "Rh 1.37 1.11 -0.79", "Rh 0.00 -1.10 3.10", "Rh 0.00 1.10 -3.10", "Rh -2.69 -1.10 -1.55", "Rh 0.00 -3.29 0.00", "Rh -2.69 1.10 1.55", "Rh 2.69 -1.10 -1.55", "Rh 2.69 1.10 1.55", "Rh 0.00 3.29 0.00"]}}, "run_times": ["PBEsol relaxation of the host alone in the dipole's cell, with a search for lower electronic states, in our DFT code (744 atoms): 226 s on one H200.", "a search of a defect's sites and shapes, with the learned potential PET-MAD, 2 runs (288 to 744 atoms): 400 to 526 s each on 16 vCPUs (AMD EPYC).", "PBEsol relaxation of the defect in the dipole's cell, with a search for lower electronic states, in our DFT code, 2 runs (745 atoms): 207 to 216 s each on one H200.", "PBEsol relaxation of the defect in the dipole's cell, with a search for lower electronic states, in our DFT code, 2 runs (745 atoms): 216 to 224 s each on one H100.", "PBEsol single point of the host alone in the dipole's cell, on a finer mesh, in our DFT code (744 atoms): 194 s on one H200.", "PBEsol single point of the defect in the dipole's cell, on a finer mesh, in our DFT code, 4 runs (745 atoms): 100 to 174 s each on one H200.", "PBEsol single point of the defect in the dipole's cell, on a finer mesh, in our DFT code, which lacked memory, which ended unfinished, 2 runs: 4 to 5 s each on 32 vCPUs (Intel Xeon).", "PBEsol single point of the host alone in the dipole's cell, on a finer mesh, in our DFT code (744 atoms): 136 s on one H100.", "r²SCAN single point of the defect in the dipole's cell, with a search for lower electronic states, in our DFT code (745 atoms): 358 s on one H200.", "r²SCAN single point of the host alone in the dipole's cell, with a search for lower electronic states, in our DFT code (744 atoms): 344 s on one H200.", "RPBE single point of the defect in the dipole's cell, with a search for lower electronic states, in our DFT code (745 atoms): 212 s on one H200.", "RPBE single point of the host alone in the dipole's cell, with a search for lower electronic states, in our DFT code (744 atoms): 210 s on one H200.", "PBEsol relaxation of the host alone in the perfect supercell, with a search for lower electronic states, in our DFT code (288 atoms): 783 s on 16 vCPUs (AMD EPYC).", "PBEsol relaxation of the defect in the perfect supercell, with a search for lower electronic states, in our DFT code, 2 runs (289 atoms): 1,194 to 1,289 s each on 16 vCPUs (AMD EPYC, Intel Xeon).", "PBEsol single point of the host alone in the perfect supercell, on a finer mesh, in our DFT code (288 atoms): 35 s on one H200.", "PBEsol single point of the defect in the perfect supercell, on a finer mesh, in our DFT code (289 atoms): 31 s on one H200.", "r²SCAN single point of the defect in the perfect supercell, with a search for lower electronic states, in our DFT code (289 atoms): 1,957 s on 16 vCPUs (AMD EPYC).", "r²SCAN single point of the host alone in the perfect supercell, with a search for lower electronic states, in our DFT code (288 atoms): 1,391 s on 16 vCPUs (AMD EPYC).", "RPBE single point of the defect in the perfect supercell, with a search for lower electronic states, in our DFT code (289 atoms): 1,529 s on 16 vCPUs (AMD EPYC).", "RPBE single point of the host alone in the perfect supercell, with a search for lower electronic states, in our DFT code (288 atoms): 789 s on 16 vCPUs (AMD EPYC)."]}